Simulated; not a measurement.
{"property": "binding of a point defect to a dislocation", "host": "Nb", "host_structure": "bcc", "dislocation": "1/2⟨111⟩ edge dislocation", "burgers_vector": "1/2⟨111⟩, 2.83 Å long", "line": "⟨112⟩", "glide_plane": "{110}", "defect": "Sc in place of Nb", "series": ["Substitutes for Nb, and its vacancy, at the 1/2⟨111⟩ edge dislocation in Nb, by defect", "Sc in place of Nb at the dislocations of Nb, by dislocation", "Substitutional Sc at the 1/2⟨111⟩ edge dislocation in bcc elements, by host"], "definition": "The defect's energy in the perfect crystal less that at its best place found at the core, each over the same cell without it, so that a positive value means attraction. The defect is defined by the atoms added and removed, and may take any shape.", "cell": "A periodic cell of 414 atoms, 8.0 Å long along the line, has two straight dislocations of opposite sign. Each lies 20 Å from the nearest other, and the cell was strained to cancel its mean normal stresses across the line, which leaves shear stresses of up to 0.2 GPa. One dislocation takes the defect.", "method": "Plane-wave PAW DFT in our DFT code, at 0 K, with no vibrations or spin–orbit coupling. Every run has a cutoff of 330 eV (the middle of its fade, and below the program's default for many elements) and Gaussian smearing of 0.25 eV. PBEsol relaxed the structures, at its own lattice. The values in r²SCAN and RPBE are single points on those, scaled to each one's own volume. Each supercell's energy follows our DFT code's search for lower electronic states, magnetic ones included. The reference is a perfect supercell of 216 atoms with the same length along the line. Forces are under 0.02 eV/Å, with the atoms over 11 Å across the line from the defect held, on a 1×1×2 k-mesh that is shifted by a quarter step. Half-shifted meshes of 2×2×8 and 3×3×8 in the two cells, run from the same moments with no new search, change PBEsol's binding by +0.01 eV, which is added to each method's value. They also decide between places within 0.08 eV.", "search": "At the core the learned potential PET-MAD made 47 relaxations, from unlike sites and from random leaps. DFT relaxed 5 structures: the lowest of those and some sites picked for their strain or bonding. The perfect crystal was searched likewise, with 1 in DFT.", "known_errors": "This kind of calculation narrowly missed its check against measurements. r²SCAN gave 9 of 13 bindings within a factor of 1.5 (median error 18%), while H in Al, N in Fe, O in Ta and Ag in Al were 36 to 70% too weak. Differences between like cases had 13 of 16 signs right, but a median error of 53%, where 50% was allowed. That covers only the hosts Al, Fe, Ni, Cu, Ag, Ta and W. In a test with embedded-atom potentials, this cell bound a vacancy 8% more strongly in W and 2% more strongly in Fe than a cell over twice as wide. In 5 DFT repeats, a line at least half as long again changed the binding by 0.015 eV (3%) on average. In 11 random cases, a search twice as wide and from another seed changed none by over 0.03 eV (3%). On nine bindings in Al, Cu, Mo and W, eight of them in smaller cells, r²SCAN in VASP differed by 0.012 eV (2%) on average, and by at most 0.035 eV (9%). On 27 in Al, Nb and Ta it differed by 0.029 eV (4%) on average, and most for Fe, whose moments differed too: by 0.12 eV (14%) in Ta, and by 0.23 eV in Nb, where our DFT code found no binding. In 58 tests of r²SCAN, PBEsol and RPBE on small cells, these settings gave forces within 0.5% of those at 600 eV with the default cores.", "binding_energy_eV": {"PBEsol": 0.63, "r²SCAN": 0.63, "RPBE": 0.62}, "agreement": "All find attraction. They span 0.01 eV, or 2% of their mean size.", "by_place": {"about": "PBEsol's binding at each unlike place that it relaxed, on the relaxations' mesh, plus the finer meshes' change of the best place's binding. So the other rows can be 0.1 eV off.", "columns": ["x from the core's middle (Å)", "y", "the clean site's volume (% over the crystal's)", "nearest atoms", "binding (eV)"], "rows": [[0.4, 1.8, 12.2, "14 Nb at 2.88–3.46 Å", 0.63], [-0.6, 1.8, 12.0, "14 Nb at 2.87–3.49 Å", 0.62], [-1.0, -0.6, -3.5, "10 Nb at 2.59–3.12 Å", 0.08], [-1.8, -0.6, -3.3, "11 Nb at 2.59–3.23 Å", 0.04], [13.4, 0.0, 0.1, "14 Nb at 2.89–3.29 Å", -0.01, "between the dislocations"]]}, "structures_in_PBEsol": {"about": "Of the main states. Atoms are given in Å from the guest, with z along the line, and at the core y normal to {110}. The crystal's nearest neighbours are 2.83 Å apart. A Löwdin charge depends on its basis, and suits only a comparison of the two places.", "clean_core": {"atoms_unlike_the_crystal's_by_common_neighbour_analysis_in_8.02_ang_of_line": {"other": 13}}, "at_the_core": {"ang_from_the_core's_middle": 1.8, "side": "away from the extra half-plane (stretched)", "clean_site's_Voronoi_volume_percent_over_the_crystal's": 12.2, "nearest_atoms": "14 Nb at 2.88–3.46 Å", "ang_off_its_site": 0.06, "host_atoms_that_moved_over_0.3_bonds": 0, "Lowdin_charge_e": 0.37, "moment_added_to_the_cell_muB": 0.0, "atoms": ["Sc 0.00 0.00 0.00", "Nb -1.04 2.32 1.35", "Nb 1.03 2.32 -1.35", "Nb 0.40 -2.51 1.39", "Nb -0.47 -2.51 -1.39", "Nb 1.17 -0.01 2.82", "Nb -1.17 -0.02 -2.82", "Nb 3.26 0.16 0.03", "Nb -3.27 0.13 -0.05", "Nb -2.01 2.26 -1.37", "Nb 2.00 2.27 1.36", "Nb 2.08 -2.40 -1.23", "Nb -2.21 0.06 2.60", "Nb 2.20 0.08 -2.61", "Nb -2.15 -2.42 1.20", "Nb 2.93 -2.29 1.42", "Nb -3.00 -2.31 -1.44"]}, "in_the_perfect_crystal": {"nearest_atoms": "14 Nb at 2.90–3.26 Å", "ang_off_its_site": 0.0, "host_atoms_that_moved_over_0.3_bonds": 0, "Lowdin_charge_e": 0.33, "moment_added_to_the_cell_muB": 0.0, "atoms": ["Sc 0.00 0.00 0.00", "Nb -0.97 0.00 -2.73", "Nb 0.97 0.00 2.74", "Nb 0.97 -2.37 -1.37", "Nb -0.97 2.37 1.37", "Nb -2.91 0.00 0.00", "Nb -0.97 -2.38 1.37", "Nb 2.91 0.00 0.00", "Nb 0.97 2.38 -1.37", "Nb 1.89 0.00 -2.65", "Nb -1.89 0.00 2.65", "Nb -1.88 2.31 -1.32", "Nb 1.89 -2.31 1.32", "Nb -1.89 -2.31 -1.33", "Nb 1.89 2.31 1.33"]}}, "run_times": ["PBEsol relaxation of the host alone in the dipole's cell, with a search for lower electronic states, in our DFT code (414 atoms): 116 s on one H200.", "a search of a defect's sites and shapes, with the learned potential PET-MAD, 2 runs (216 to 414 atoms): 87 to 131 s each on 16 vCPUs (AMD EPYC, Intel Xeon).", "PBEsol relaxation of the defect in the dipole's cell, with a search for lower electronic states, in our DFT code, 5 runs (414 atoms): 88 to 101 s each on one H100.", "PBEsol single point of the host alone in the dipole's cell, on a finer mesh, in our DFT code (414 atoms): 38 s on one H200.", "PBEsol single point of the defect in the dipole's cell, on a finer mesh, in our DFT code, 2 runs (414 atoms): 35 to 37 s each on one H100.", "r²SCAN single point of the defect in the dipole's cell, with a search for lower electronic states, in our DFT code (414 atoms): 139 s on one H100.", "r²SCAN single point of the host alone in the dipole's cell, with a search for lower electronic states, in our DFT code (414 atoms): 129 s on one H200.", "RPBE single point of the defect in the dipole's cell, with a search for lower electronic states, in our DFT code (414 atoms): 82 s on one H100.", "RPBE single point of the host alone in the dipole's cell, with a search for lower electronic states, in our DFT code (414 atoms): 71 s on one H200.", "PBEsol relaxation of the host alone in the perfect supercell, with a search for lower electronic states, in our DFT code (216 atoms): 700 s on 16 vCPUs (AMD EPYC).", "PBEsol relaxation of the defect in the perfect supercell, with a search for lower electronic states, in our DFT code (216 atoms): 29 s on one H100.", "PBEsol single point of the host alone in the perfect supercell, on a finer mesh, in our DFT code (216 atoms): 21 s on one H100.", "PBEsol single point of the defect in the perfect supercell, on a finer mesh, in our DFT code (216 atoms): 22 s on one H100.", "r²SCAN single point of the defect in the perfect supercell, with a search for lower electronic states, in our DFT code (216 atoms): 42 s on one H100.", "r²SCAN single point of the host alone in the perfect supercell, with a search for lower electronic states, in our DFT code (216 atoms): 1,502 s on 16 vCPUs (AMD EPYC).", "RPBE single point of the defect in the perfect supercell, with a search for lower electronic states, in our DFT code (216 atoms): 26 s on one H100.", "RPBE single point of the host alone in the perfect supercell, with a search for lower electronic states, in our DFT code (216 atoms): 779 s on 16 vCPUs (AMD EPYC)."]}